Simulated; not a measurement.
{"series": "The 180° wall on (010), with the tetragonal pattern kept and the polar layers in register, moving so that each oxygen stays within its own tetrahedron of cations, in HfO₂, with a vacancy of O, neutral, at (0.25, 0.75, 0.25) of the non-polar parent's cell", "what_changes": "the biaxial strain", "about": "These values are gathered from the members' own records, and the series may have further members that aren't given here. A pair of members is compared in the methods that have both. The methods disagree on it if two put it in opposite orders, each by more than any stated margin, and it's otherwise too close to tell if one is within that margin. Signs are counted likewise. A percentage is null where the mean size is within the margin. Agreement between methods doesn't show that they're right.", "quantities": [{"quantity": "the defect's binding energy to the wall, in eV", "methods_and_checks": ["Plane-wave PAW DFT at 0 K in the DFT code. The structures are r²SCAN+rVV10's, and the other methods are single points on those, scaled to their own lattices. No measured binding energy was found. In cells of 1.5 to 2.25 times the area, those of 54 cases in wurtzites changed on average by 7% of their mean size (one more took another form), three in PbTiO₃ by 27% and nine in HfO₂ by 23%."], "members": [{"member": "−2%", "r²SCAN": 0.066, "PBEsol": 0.064, "LDA": 0.061, "HSE06": 0.073}, {"member": "−1%", "PBEsol": 0.064, "LDA": 0.06, "HSE06": 0.073}, {"member": "0%", "PBEsol": 0.062, "LDA": 0.056, "HSE06": 0.074}, {"member": "+1%", "r²SCAN": 0.072, "PBEsol": 0.063, "LDA": 0.054, "HSE06": 0.074}]}, {"quantity": "the barrier of the step through the defect, as the mean of its two directions, less the clean wall's, in eV", "methods_and_checks": ["Plane-wave PAW DFT at 0 K in the DFT code. The structures are r²SCAN+rVV10's, and the other methods are single points on those, scaled to their own lattices. These barriers are for a periodic cell, and none has been checked against a measurement. In AlN eight defects' effects on one changed by 100% of their mean size, on average, in a cell of twice the area."], "members": [{"member": "−2%", "note": "Switching carries the defect along, and a wall that leaves it behind wasn't calculated. The LDA's value may leave out a well halfway through the step.", "r²SCAN+rVV10": -0.1, "r²SCAN": -0.11, "PBEsol": -0.065, "LDA": -0.037, "HSE06": -0.085}, {"member": "−1%", "note": "Switching carries the defect along, and a wall that leaves it behind wasn't calculated. The LDA's value may leave out a well halfway through the step.", "r²SCAN+rVV10": -0.124, "r²SCAN": -0.131, "PBEsol": -0.087, "LDA": -0.066, "HSE06": -0.109}, {"member": "0%", "note": "Switching carries the defect along, and a wall that leaves it behind wasn't calculated. The LDA's value may leave out a well halfway through the step.", "r²SCAN+rVV10": -0.147, "r²SCAN": -0.151, "PBEsol": -0.106, "LDA": -0.091, "HSE06": -0.131}, {"member": "+1%", "note": "Switching carries the defect along, and a wall that leaves it behind wasn't calculated. The LDA's value may leave out a well halfway through the step.", "r²SCAN+rVV10": -0.17, "r²SCAN": -0.172, "PBEsol": -0.126, "LDA": -0.114, "HSE06": -0.153}], "agreement": {"margin": 0.02, "all methods": {"on_each_member's_sign": {"agree": 4, "disagree": 0}, "on_each_pair's_order": {"agree": 4, "disagree": 0, "too_close_to_tell": 2}}, "r²SCAN against r²SCAN+rVV10": {"on_each_member's_sign": {"agree": 4, "disagree": 0}, "on_each_pair's_order": {"agree": 5, "disagree": 0, "too_close_to_tell": 1}, "mean_difference": -0.00575, "mean_absolute_difference_as_percent_of_the_mean_size": 4.3, "mean_absolute_difference_in_changes_between_members_as_percent_of_their_mean_size": 11.6}, "PBEsol against r²SCAN+rVV10": {"on_each_member's_sign": {"agree": 4, "disagree": 0}, "on_each_pair's_order": {"agree": 4, "disagree": 0, "too_close_to_tell": 2}, "mean_difference": 0.0393, "mean_absolute_difference_as_percent_of_the_mean_size": 29.0, "mean_absolute_difference_in_changes_between_members_as_percent_of_their_mean_size": 13.3}, "LDA against r²SCAN+rVV10": {"on_each_member's_sign": {"agree": 4, "disagree": 0}, "on_each_pair's_order": {"agree": 6, "disagree": 0}, "mean_difference": 0.0582, "mean_absolute_difference_as_percent_of_the_mean_size": 43.1, "mean_absolute_difference_in_changes_between_members_as_percent_of_their_mean_size": 9.9}, "HSE06 against r²SCAN+rVV10": {"on_each_member's_sign": {"agree": 4, "disagree": 0}, "on_each_pair's_order": {"agree": 6, "disagree": 0}, "mean_difference": 0.0158, "mean_absolute_difference_as_percent_of_the_mean_size": 11.6, "mean_absolute_difference_in_changes_between_members_as_percent_of_their_mean_size": 3.0}}}, {"quantity": "the highest climb to pass the defect, in the harder direction, less the clean wall's barrier, in eV", "methods_and_checks": ["Plane-wave PAW DFT at 0 K in the DFT code. The structures are r²SCAN+rVV10's, and the other methods are single points on those, scaled to their own lattices. These barriers are for a periodic cell, and none has been checked against a measurement. In AlN eight defects' effects on one changed by 100% of their mean size, on average, in a cell of twice the area."], "members": [{"member": "−2%", "note": "Switching carries the defect along, and a wall that leaves it behind wasn't calculated. The LDA's value may leave out a well halfway through the step.", "r²SCAN": 0.066, "PBEsol": 0.064, "LDA": 0.061, "HSE06": 0.073}, {"member": "−1%", "note": "Switching carries the defect along, and a wall that leaves it behind wasn't calculated. The LDA's value may leave out a well halfway through the step.", "r²SCAN": 0.069, "PBEsol": 0.064, "LDA": 0.06, "HSE06": 0.074}, {"member": "0%", "note": "Switching carries the defect along, and a wall that leaves it behind wasn't calculated. The LDA's value may leave out a well halfway through the step.", "PBEsol": 0.063, "LDA": 0.056, "HSE06": 0.075}, {"member": "+1%", "note": "Switching carries the defect along, and a wall that leaves it behind wasn't calculated. The LDA's value may leave out a well halfway through the step.", "r²SCAN+rVV10": 0.072, "r²SCAN": 0.072, "PBEsol": 0.063, "LDA": 0.055, "HSE06": 0.075}]}]}